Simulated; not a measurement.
{"series": "Adsorption of compounds of Al on hydroxylated MgO(111), with 13.1 bridging OH per nm²", "what_changes": "the ligands", "about": "These values are gathered from the members' own records, and the series may have further members that aren't given here. A pair of members is compared in the methods that have both. The methods disagree on it if two put it in opposite orders, each by more than any stated margin, and it's otherwise too close to tell if one is within that margin. Signs are counted likewise. A percentage is null where the mean size is within the margin. Agreement between methods doesn't show that they're right.", "quantities": [{"quantity": "adsorption energy, in eV", "methods_and_checks": ["Plane-wave PAW DFT, with one adsorbate in a periodic slab's cell. A learned potential proposed the poses, r²SCAN+rVV10 relaxed the best, and the other functionals took its lowest structure, which they relaxed again on metals and left as it was elsewhere, so another form may be lower in them. Each value is for the lowest structure found in which the adsorbate stays whole, counted from the clean slab and the free adsorbate, and is negative for binding. A member that reacted in every start, or in effect in its lowest structure, is missing. Reactions weren't searched for and no barrier was calculated, so a member with no remark on a lower product may be only metastable too. Members can also differ in their cell, as each one's coverage shows, and unlike surfaces in their slab's thickness and in how fully they're ended."], "members": [{"member": "AlCl3", "note": "1.1 per nm²; Al bonded to the surface's O at 2.00 Å, hydrogen-bonded; counted from the monomer, though its vapour can be largely dimers; its class is unchecked against measurements", "r²SCAN+rVV10": -2.94, "rev-vdW-DF2": -2.68, "RPBE-D3": -2.8, "HSE06-D3": -3.28, "ωB97M-V": -2.95}, {"member": "AlMe2Cl", "note": "1.1 per nm²; Al bonded to the surface's O at 1.86 Å, hydrogen-bonded; counted from the monomer, though its vapour can be largely dimers; its class is unchecked against measurements", "r²SCAN+rVV10": -2.06, "rev-vdW-DF2": -1.85, "RPBE-D3": -2.08, "HSE06-D3": -2.28, "ωB97M-V": -2.04}, {"member": "AlMe3", "note": "1.1 per nm²; Al bonded to the surface's O at 1.90 Å; counted from the monomer, though its vapour can be largely dimers; its class is unchecked against measurements", "r²SCAN+rVV10": -1.69, "rev-vdW-DF2": -1.47, "RPBE-D3": -1.71, "HSE06-D3": -1.87, "ωB97M-V": -1.67}], "agreement": {"margin": 0.05, "all methods": {"on_each_member's_sign": {"agree": 3, "disagree": 0}, "on_each_pair's_order": {"agree": 3, "disagree": 0}}, "rev-vdW-DF2 against r²SCAN+rVV10": {"on_each_member's_sign": {"agree": 3, "disagree": 0}, "on_each_pair's_order": {"agree": 3, "disagree": 0}, "mean_difference": 0.23, "mean_absolute_difference_as_percent_of_the_mean_size": 10.3, "mean_absolute_difference_in_changes_between_members_as_percent_of_their_mean_size": 4.0}, "RPBE-D3 against r²SCAN+rVV10": {"on_each_member's_sign": {"agree": 3, "disagree": 0}, "on_each_pair's_order": {"agree": 3, "disagree": 0}, "mean_difference": 0.0333, "mean_absolute_difference_as_percent_of_the_mean_size": 2.7, "mean_absolute_difference_in_changes_between_members_as_percent_of_their_mean_size": 12.8}, "HSE06-D3 against r²SCAN+rVV10": {"on_each_member's_sign": {"agree": 3, "disagree": 0}, "on_each_pair's_order": {"agree": 3, "disagree": 0}, "mean_difference": -0.247, "mean_absolute_difference_as_percent_of_the_mean_size": 11.1, "mean_absolute_difference_in_changes_between_members_as_percent_of_their_mean_size": 12.8}, "ωB97M-V against r²SCAN+rVV10": {"on_each_member's_sign": {"agree": 3, "disagree": 0}, "on_each_pair's_order": {"agree": 3, "disagree": 0}, "mean_difference": 0.01, "mean_absolute_difference_as_percent_of_the_mean_size": 0.7, "mean_absolute_difference_in_changes_between_members_as_percent_of_their_mean_size": 2.4}}}]}